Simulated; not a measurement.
{"series": "The size of Bi on a site of Al in crystals with a gap, at the charge +2", "what_changes": "the host", "about": "These values are gathered from the members' own records, and the series may have further members that aren't given here. A pair of members is compared in the methods that have both. The methods disagree on it if two put it in opposite orders, each by more than any stated margin, and it's otherwise too close to tell if one is within that margin. Signs are counted likewise. A percentage is null where the mean size is within the margin. Agreement between methods doesn't show that they're right.", "quantities": [{"quantity": "the relaxation volume with the Fermi level tied to the conduction band's edge, in Å³", "methods_and_checks": ["Plane-wave PAW DFT, from supercells' stresses, with each method on its own lattice. Against measurements, and as a share of their mean size, HSE06 missed the volumes of 12 dopants in Si, Ge, GaAs and diamond by 20% on average, the pressure shifts of 16 levels in Si, Ge, GaAs and InP by 19%, and the traceless dipoles of 6 defects in Si and diamond by 26%, with every clear sign right. Most of those levels' shifts are largely the band's own. No other host was checked, and so no oxide or nitride."], "members": [{"member": "rhombohedral LaAlO3", "HSE06": 16.6, "DD-r²SCAN": 16.4, "r²SCAN": 18.2}, {"member": "α-Al2O3", "HSE06": 30.0, "DD-r²SCAN": 29.0, "r²SCAN": 30.1}], "agreement": {"margin": 0.7, "all methods": {"on_each_member's_sign": {"agree": 2, "disagree": 0}, "on_each_pair's_order": {"agree": 1, "disagree": 0}}, "DD-r²SCAN against HSE06": {"on_each_member's_sign": {"agree": 2, "disagree": 0}, "on_each_pair's_order": {"agree": 1, "disagree": 0}, "mean_difference": -0.6, "mean_absolute_difference_as_percent_of_the_mean_size": 2.6, "mean_absolute_difference_in_changes_between_members_as_percent_of_their_mean_size": 6.0}, "r²SCAN against HSE06": {"on_each_member's_sign": {"agree": 2, "disagree": 0}, "on_each_pair's_order": {"agree": 1, "disagree": 0}, "mean_difference": 0.85, "mean_absolute_difference_as_percent_of_the_mean_size": 3.6, "mean_absolute_difference_in_changes_between_members_as_percent_of_their_mean_size": 11.2}}}]}